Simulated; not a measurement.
{"formula": "SrPdGa", "space_group": "P2_1/c", "property": "Bader charges", "method": {"name": "r²SCAN, with Bader's analysis of the density", "program": "our DFT code", "known_error": "In our tests on over 100 crystals, our DFT code's and VASP's mean charges of an element differed by 0.01 e in the median, and by about 0.3 e at most, in perchlorates, where our DFT code's match a calculation with all the electrons."}, "notes": ["A Bader charge is not an oxidation state: in a salt it's usually smaller, and in an alloy it also counts how the atoms share the space.", "Our own script averages the atoms' charges, and gives any maximum of the density on a bond between two like atoms of a non-metal or metalloid to those atoms.", "Electrons between the atoms, as in an electride, count as an atom's unless the density has a maximum there."], "caution": "The crystal's structure or ground state is in some doubt; see the notes after the results.", "structure": {"cell": {"a": 6.191, "b": 6.283, "c": 8.12, "beta": 115.52}, "sites": [["Sr", "4e", 0.2048, 0.1433, 0.3844], ["Pd", "4e", 0.3896, 0.6048, 0.3107], ["Ga", "4e", 0.2479, 0.6387, 0.5542]], "relaxed_in": "r²SCAN", "starting_structure": "a guess, made by putting other elements into another crystal's structure, and relaxing or resizing it with learned potentials"}, "values": {"mean_charges_e": {"Sr": 1.37, "Pd": -1.08, "Ga": -0.28}, "mean_basin_volumes_Å3": {"Sr": 20.1, "Pd": 27.7, "Ga": 23.5}}, "ground_state": {"method": "r²SCAN", "program": "our DFT code", "energy_above_hull_meV_per_atom": 0, "magnetic_order": "none"}, "notes_on_the_results": {"notes": ["The remaining notes are on the crystal's structure and ground state.", "Learned potentials relaxed some other structures of this formula and put them higher, and DFT didn't calculate them, so one may still be lower."]}, "run_times": {"this_property": ["Our DFT code, r²SCAN single point with Bader charges (12 atoms, 336 k-points): 21 s on 16 vCPUs (AMD EPYC)."]}}